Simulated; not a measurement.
{"material": "R3c BaB₂O₄(11-20) on P-3m1 Nd₂O₂Se(0001)", "family": "junctions of semiconductors and insulators", "design": {"substrate": "Nd2O2Se", "film": "BaB2O4", "fit": 1}, "method": "One abrupt interface between two stoichiometric slabs in vacuum, at 0 K, with the film strained to the substrate. Indices are on the axes of each space group's standard setting. Each crystal was relaxed beforehand in r²SCAN+rVV10 in VASP. The learned potential PET-MAD ranked its faces and endings, and with D3 chose the arrangement, and but for magnetic metals and some other magnets set the film's thinning and inner displacements and each slab's far face, which DFT holds as they are. r²SCAN+rVV10 in our DFT code (PAW, 480 eV, dipole correction) relaxed up to 6 Å on each side of the interface, and the same atoms of each slab alone, for up to three pairs of endings. The values are those of the pair with the highest work of separation less the cost of its two cuts, which is the potential's less what the bare slabs gain in DFT. Band edges are those of the unstrained bulk crystals in HSE06, plus any spin–orbit shift from r²SCAN in VASP, lined up by the atoms' potentials in each slab's middle, and followed to the interface along any field there.", "check_against_measurements": {"summary": "The valence offsets were compared with published measurements on 103 pairs, whatever face was measured, and the conduction offsets on 40, many of them derived from measured gaps. They were 0.91 and 0.93 eV off (root mean square). Half of the valence offsets were within 0.38 eV, but 19 missed by over 1 eV, and the worst by 3.9 eV. Sorted afterwards, those with a face that is said to be made neutral by a partly filled plane, or with a warning of a field, did no better than predicting no change, and those with a gap of over 6 eV were about 1.2 eV off. The work and the dipole are unchecked. About a fifth of the library was added after this comparison: most of its magnets, ordered alloys and semimetals, every crystal of over 24 atoms, and those with Pr, Nd or a noble gas.", "properties": {"valence offset": {"bar": "missed, with a mean error in a change of 0.92 eV, against a bar of 0.35 and 1.76 for predicting no change", "least_change_taken_as_resolved": "0.95 eV"}, "conduction offset": {"bar": "missed, with a mean error in a change of 0.70 eV, against a bar of 0.35 and 1.42 for predicting no change", "least_change_taken_as_resolved": "0.95 eV"}}}, "warnings": ["The 4f electrons of Nd are held in the core, as for a trivalent atom, by pslibrary's PAW files with an added f projector that was set by agreement with VASP.", "In real Nd₂O₂Se, 4f levels can lie inside this gap, which may then be narrower, and neither code has them.", "Only those faces of BaB₂O₄ that have small cells were tried, so it may have one of lower energy.", "Nothing tests how far the two crystals would react in time, or whether this interface could be grown. Other faces, endings or oxygen contents can give very different values."], "substrate": {"formula": "Nd2O2Se", "space_group": "P-3m1", "lattice_lengths_A": [3.991, 3.991, 7.023], "face": "(0001)", "cells_in_the_ending": 1, "outer_planes_before_relaxing": "O, Nd at 0.6 Å, Se at 2.6 Å", "on_the_relaxed_bare_face": "each element's outermost atom lies at a depth of 0.0 Å for O, 0.6 Å for Nd and 2.6 Å for Se", "hse06_gap_eV": 2.98, "r2scan_rvv10_gap_without_spin_orbit_coupling_eV": 2.46, "spin_orbit_coupling_included": true, "bare_ionisation_energy_eV": 4.85, "bare_electron_affinity_eV": 1.87}, "film": {"formula": "BaB2O4", "space_group": "R3c", "lattice_lengths_A": [12.534, 12.534, 12.445], "face": "(11-20)", "cells_in_the_ending": 1, "outer_planes_before_relaxing": "O₂, Ba₂O at 0.5 Å, BaO at 0.9 Å, B₂O₂ at 1.3 Å", "on_the_relaxed_bare_face": "each element's outermost atom lies at a depth of 0.0 Å for O, 0.3 Å for Ba and 1.3 Å for B", "note": "The lattice lengths are the unstrained crystal's, and the bare levels the strained film's.", "hse06_gap_eV": 6.72, "r2scan_rvv10_gap_without_spin_orbit_coupling_eV": 5.47, "spin_orbit_coupling_included": true, "bare_ionisation_energy_eV": 6.19, "bare_electron_affinity_eV": -0.53}, "fit": "1 cell of BaB₂O₄(11-20) on 6 of Nd₂O₂Se(0001), with [1-10-1] along [11-20], in 82.7 Å² and 216 atoms; the film is strained by −3.8% and −4.5% in the plane and +3.3% along its normal", "values": {"valence_offset_eV": -3.02, "conduction_offset_eV": 0.72, "work_of_separation_J_per_m2": 0.74, "shortest_distance_across_A": 2.44, "interface_dipole_eV": -1.68, "alignment": "straddling (type I), with the lower conduction edge in Nd₂O₂Se and the higher valence edge in Nd₂O₂Se"}, "standard_errors": {}, "definitions": {"valence_offset_eV": "The film's valence edge less the substrate's.", "conduction_offset_eV": "The film's conduction edge less the substrate's.", "work_of_separation_J_per_m2": "The energy to part the interface into two relaxed slabs, with the film still strained.", "shortest_distance_across_A": "The shortest distance between an atom of the substrate and one of the film.", "interface_dipole_eV": "How far joining raises the film's levels against the substrate's, from where a common vacuum level puts them."}, "search": ["the learned potential PET-MAD, with D3's dispersion, relaxed 32 placings, and has a work of separation of 0.80 J/m² for this one", "Nd₂O₂Se ends, before relaxing and in one cell of its face, in O, Nd at 0.6 Å, Se at 2.6 Å", "BaB₂O₄ ends, before relaxing and in one cell of its face, in O₂, Ba₂O at 0.5 Å, BaO at 0.9 Å, B₂O₂ at 1.3 Å", "the potential has no spin, and was given La in place of Nd"], "other_endings": [], "bonding": "shortest distance across 2.44 Å (O–Nd, the film's atom first); contacts within 1.17 times their covalent radii and 0.7 Å of both atoms' shortest: O–Nd 4.8 per nm² at 2.44–2.71 Å, Ba–O 3.6 per nm² at 2.49–2.70 Å", "structure": {"cell_A": [[-7.981, 0.0, 0.0], [1.995, -10.368, 0.0], [0.0, 0.0, 53.76]], "symbols": "O Nd Se Nd O O Nd Se Nd O O Nd Se Nd O O Nd Se Nd O O Nd Se Nd O O Nd Se Nd O O Nd Se Nd O O Nd Se Nd O O Nd Se Nd O O Nd Se Nd O O Nd Se Nd O O Nd Se Nd O O Nd Se Nd O O Nd Se Nd O O Nd Se Nd O O Nd Se Nd O O Nd Se Nd O O Nd Se Nd O O O Ba Ba O O Ba B B O O B O O B O B O O B O O B O O B O B O O B O O B B Ba O O Ba Ba O O O O Ba Ba O O Ba B B O O B O O B O B O O B O O B O O B O B O O B O O B B Ba O O Ba Ba O O O O Ba Ba O O Ba B B O O B O O B O B O O B O O B O O B O B O O B O O B B Ba O O Ba Ba O O", "substrate_atoms": 90, "positions_from_the_learned_potential_A": [[-3.99, -4.61, 7.03], [-2.0, -5.76, 7.6], [-3.99, -6.91, 9.71], [-3.99, -4.61, 11.81], [-2.0, -5.76, 12.42], [-3.99, -4.61, 14.18], [-2.0, -5.76, 14.79], [-3.99, -6.91, 16.81], [-3.99, -4.61, 18.84], [-2.0, -5.76, 19.44], [-3.99, -4.61, 21.2], [-2.0, -5.76, 21.9], [-4.04, -6.89, 24.03], [-3.88, -4.74, 26.56], [-1.78, -5.8, 26.65], [-5.99, -1.15, 7.03], [-3.99, -2.3, 7.6], [-5.99, -3.45, 9.71], [-5.99, -1.15, 11.81], [-3.99, -2.3, 12.42], [-5.99, -1.15, 14.18], [-3.99, -2.3, 14.79], [-5.99, -3.46, 16.81], [-5.99, -1.15, 18.84], [-3.99, -2.3, 19.44], [-5.99, -1.15, 21.2], [-3.99, -2.3, 21.87], [-5.92, -3.5, 23.86], [-5.99, -1.2, 25.75], [-4.03, -2.27, 26.71], [-0.0, -4.61, 7.03], [-5.99, -5.76, 7.6], [-0.0, -6.91, 9.71], [-0.0, -4.61, 11.81], [-5.99, -5.76, 12.42], [-0.0, -4.61, 14.18], [-5.99, -5.76, 14.79], [-0.0, -6.91, 16.81], [-0.0, -4.61, 18.84], [-5.99, -5.76, 19.44], [-0.0, -4.61, 21.2], [-5.99, -5.77, 21.88], [0.04, -6.96, 23.91], [-0.02, -4.57, 25.77], [-6.1, -5.69, 26.61], [-2.0, -1.15, 7.03], [-0.0, -2.3, 7.6], [-2.0, -3.45, 9.71], [-2.0, -1.15, 11.81], [-0.0, -2.3, 12.42], [-2.0, -1.15, 14.18], [-0.0, -2.3, 14.79], [-2.0, -3.46, 16.81], [-2.0, -1.15, 18.84], [-0.0, -2.3, 19.44], [-2.0, -1.15, 21.2], [-0.01, -2.3, 21.89], [-2.09, -3.4, 23.98], [-1.98, -1.16, 26.36], [0.08, -2.32, 26.63], [-2.0, -8.07, 7.03], [-0.0, -9.22, 7.6], [-2.0, -10.36, 9.71], [-2.0, -8.06, 11.81], [-0.0, -9.22, 12.42], [-2.0, -8.06, 14.18], [-0.0, -9.22, 14.79], [-3.99, 0.0, 16.81], [-2.0, -8.06, 18.84], [-0.0, -9.22, 19.44], [-2.0, -8.06, 21.2], [-0.0, -9.21, 21.87], [-3.91, -0.01, 23.92], [-1.99, -8.06, 25.94], [-0.1, -9.17, 26.78], [-5.99, -8.07, 7.03], [-3.99, -9.22, 7.6], [1.99, -10.36, 9.71], [-5.99, -8.06, 11.81], [-3.99, -9.22, 12.42], [-5.99, -8.06, 14.18], [-3.99, -9.22, 14.79], [0.0, 0.0, 16.81], [-5.99, -8.06, 18.84], [-3.99, -9.22, 19.44], [-5.99, -8.06, 21.2], [-4.0, -9.21, 21.9], [1.92, -10.31, 24.0], [-5.78, -8.15, 26.5], [-3.81, -9.44, 26.64], [-1.27, -1.42, 46.73], [-3.38, -3.44, 46.31], [-3.43, -0.18, 46.46], [-0.35, -6.64, 46.14], [0.69, -8.88, 46.11], [-5.98, -5.77, 45.73], [-5.85, -3.22, 45.79], [-1.18, -1.74, 45.49], [-3.03, -3.96, 45.17], [-3.98, -7.06, 45.5], [-5.2, -9.84, 45.44], [1.54, -9.26, 45.18], [-1.93, -4.81, 44.94], [-2.05, -8.4, 45.18], [-5.09, -6.41, 44.98], [-0.18, -2.53, 44.92], [-3.15, -7.85, 44.72], [-5.38, -0.86, 44.75], [-2.11, -1.24, 44.5], [-6.47, -0.17, 44.48], [-3.84, -3.71, 44.01], [1.23, -9.07, 43.8], [-1.64, -5.4, 43.7], [-5.22, -6.43, 43.58], [-0.61, -6.21, 43.56], [-0.02, -2.78, 43.56], [-3.45, -7.97, 43.34], [-2.1, -1.57, 43.15], [-6.88, -3.33, 43.14], [-6.99, -0.15, 43.16], [-3.62, -4.27, 42.76], [-2.51, -5.12, 42.65], [-1.08, -2.44, 42.72], [-6.09, -9.75, 42.75], [-4.41, -7.17, 42.7], [-1.05, -8.75, 42.31], [-2.92, -1.06, 42.26], [-4.35, -4.04, 41.69], [-5.34, -1.64, 41.69], [-6.8, -5.45, 41.66], [1.45, -9.7, 41.51], [-4.58, -7.09, 41.39], [-0.58, -7.09, 40.33], [-2.53, -9.7, 40.21], [-2.8, -5.49, 40.02], [-1.34, -1.74, 40.02], [-0.27, -4.11, 39.78], [-6.93, -1.09, 39.43], [-4.99, -8.79, 39.44], [-0.42, -7.28, 39.03], [-2.13, -9.87, 38.96], [-5.05, -2.36, 38.99], [-6.32, -5.14, 38.95], [0.45, -4.46, 38.74], [-2.95, -0.16, 38.63], [-2.96, -3.39, 38.57], [-6.15, -1.65, 38.53], [0.64, -7.98, 38.49], [-4.08, -2.87, 38.14], [-4.46, -6.36, 38.14], [-1.32, -6.74, 38.09], [-5.53, -5.64, 37.92], [-2.88, -9.41, 37.85], [0.11, -4.22, 37.39], [-2.54, -0.46, 37.32], [-6.31, -1.56, 37.15], [-1.47, -1.18, 37.1], [0.91, -8.06, 37.11], [-4.35, -2.8, 36.76], [-1.16, -6.83, 36.71], [-5.95, -8.57, 36.67], [-5.95, -5.35, 36.61], [-2.54, -9.65, 36.5], [-1.34, -10.33, 36.28], [-0.06, -7.55, 36.25], [0.86, -4.68, 36.28], [-5.41, -2.09, 36.21], [-2.0, -3.6, 35.8], [-1.94, -6.28, 35.81], [-3.26, -9.29, 35.46], [-4.33, -6.92, 35.23], [-7.79, -0.3, 35.21], [0.46, -4.52, 35.03], [-5.57, -1.91, 34.91], [-1.58, -1.91, 33.85], [-3.53, -4.52, 33.73], [-3.75, -0.27, 33.62], [-0.28, -6.87, 33.58], [0.73, -9.25, 33.41], [-5.85, -6.29, 32.74], [-5.98, -3.6, 33.04], [-1.42, -2.06, 32.55], [-3.12, -4.66, 32.49], [-4.01, -7.72, 32.34], [-7.4, -0.07, 32.55], [1.48, -9.57, 32.38], [-2.04, -5.48, 32.16], [-1.84, -8.64, 31.97], [-5.02, -6.86, 31.89], [-0.46, -2.93, 32.02], [-2.94, -8.07, 31.52], [-5.42, -1.12, 31.77], [-2.19, -1.37, 31.59], [-6.45, -0.33, 31.57], [-3.76, -4.06, 31.38], [1.31, -9.08, 31.09], [-1.48, -5.58, 30.88], [-5.03, -6.63, 30.5], [-0.4, -6.31, 30.71], [0.02, -2.76, 30.72], [-3.05, -7.78, 30.13], [-1.91, -1.41, 30.21], [-6.8, -3.28, 30.39], [-4.67, -10.1, 30.31], [-3.38, -4.33, 30.05], [-2.11, -4.89, 29.86], [-0.71, -2.0, 29.83], [-5.8, -9.34, 30.01], [-4.1, -7.1, 29.53], [-0.71, -8.65, 29.41], [-2.69, -0.87, 29.29], [-4.17, -4.05, 29.02], [-5.15, -1.64, 29.14], [-6.69, -5.36, 29.08], [-6.09, -8.87, 28.82], [-4.22, -6.84, 28.25]], "relaxed_positions_A": [[-3.99, -4.61, 7.03], [-2.0, -5.76, 7.6], [-3.99, -6.91, 9.71], [-3.99, -4.61, 11.81], [-2.0, -5.76, 12.42], [-3.99, -4.61, 14.18], [-2.0, -5.76, 14.79], [-3.99, -6.91, 16.81], [-3.99, -4.61, 18.84], [-2.0, -5.76, 19.44], [-3.99, -4.61, 21.2], [-2.0, -5.76, 21.83], [-4.03, -6.89, 23.94], [-3.89, -4.73, 26.34], [-1.79, -5.81, 26.47], [-5.99, -1.15, 7.03], [-3.99, -2.3, 7.6], [-5.99, -3.45, 9.71], [-5.99, -1.15, 11.81], [-3.99, -2.3, 12.42], [-5.99, -1.15, 14.18], [-3.99, -2.3, 14.79], [-5.99, -3.46, 16.81], [-5.99, -1.15, 18.84], [-3.99, -2.3, 19.44], [-5.99, -1.15, 21.2], [-3.99, -2.31, 21.79], [-5.92, -3.51, 23.75], [-5.99, -1.2, 25.54], [-4.04, -2.26, 26.5], [-0.0, -4.61, 7.03], [-5.99, -5.76, 7.6], [-0.0, -6.91, 9.71], [0.0, -4.61, 11.81], [-5.99, -5.76, 12.42], [0.0, -4.61, 14.18], [-5.99, -5.76, 14.79], [0.0, -6.91, 16.81], [0.0, -4.61, 18.84], [-5.99, -5.76, 19.44], [0.0, -4.61, 21.2], [-5.98, -5.77, 21.81], [0.04, -6.95, 23.8], [-0.02, -4.58, 25.58], [-6.12, -5.68, 26.44], [-2.0, -1.15, 7.03], [-0.0, -2.3, 7.6], [-2.0, -3.45, 9.71], [-2.0, -1.15, 11.81], [0.0, -2.3, 12.42], [-2.0, -1.15, 14.18], [0.0, -2.3, 14.79], [-2.0, -3.46, 16.81], [-2.0, -1.15, 18.84], [0.0, -2.3, 19.44], [-2.0, -1.15, 21.2], [-0.01, -2.3, 21.82], [-2.09, -3.42, 23.88], [-1.99, -1.16, 26.03], [0.09, -2.32, 26.42], [-2.0, -8.07, 7.03], [-0.0, -9.22, 7.6], [-2.0, -10.36, 9.71], [-2.0, -8.06, 11.81], [0.0, -9.22, 12.42], [-2.0, -8.06, 14.18], [0.0, -9.22, 14.79], [-3.99, 0.0, 16.81], [-2.0, -8.06, 18.84], [0.0, -9.22, 19.44], [-2.0, -8.06, 21.2], [0.0, -9.21, 21.79], [-3.91, -0.01, 23.79], [-1.98, -8.06, 25.71], [-0.08, -9.18, 26.58], [-5.99, -8.07, 7.03], [-3.99, -9.22, 7.6], [1.99, -10.36, 9.71], [-5.99, -8.06, 11.81], [-3.99, -9.22, 12.42], [-5.99, -8.06, 14.18], [-3.99, -9.22, 14.79], [0.0, 0.0, 16.81], [-5.99, -8.06, 18.84], [-3.99, -9.22, 19.44], [-5.99, -8.06, 21.2], [-3.99, -9.21, 21.82], [1.93, -10.3, 23.89], [-5.78, -8.14, 26.29], [-3.79, -9.44, 26.48], [-1.27, -1.41, 46.51], [-3.38, -3.43, 46.09], [-3.43, -0.17, 46.23], [-0.34, -6.63, 45.92], [0.69, -8.87, 45.89], [-5.98, -5.77, 45.51], [-5.85, -3.22, 45.57], [-1.18, -1.73, 45.27], [-3.03, -3.95, 44.95], [-3.98, -7.06, 45.28], [-5.2, -9.83, 45.21], [1.54, -9.25, 44.96], [-1.93, -4.81, 44.72], [-2.04, -8.4, 44.96], [-5.09, -6.41, 44.76], [-0.18, -2.52, 44.7], [-3.15, -7.84, 44.49], [-5.38, -0.86, 44.53], [-2.11, -1.24, 44.28], [-6.47, -0.16, 44.26], [-3.84, -3.71, 43.79], [1.24, -9.06, 43.58], [-1.64, -5.4, 43.48], [-5.22, -6.42, 43.36], [-0.61, -6.21, 43.34], [-0.02, -2.78, 43.34], [-3.45, -7.97, 43.11], [-2.1, -1.57, 42.93], [-6.88, -3.32, 42.91], [-6.98, -0.14, 42.93], [-3.62, -4.27, 42.54], [-2.51, -5.12, 42.43], [-1.07, -2.43, 42.5], [-6.09, -9.74, 42.53], [-4.41, -7.17, 42.48], [-1.05, -8.74, 42.09], [-2.92, -1.05, 42.04], [-4.35, -4.03, 41.47], [-5.34, -1.63, 41.47], [-6.8, -5.44, 41.43], [1.45, -9.7, 41.28], [-4.57, -7.09, 41.17], [-0.58, -7.09, 40.11], [-2.53, -9.7, 39.99], [-2.8, -5.48, 39.8], [-1.34, -1.74, 39.79], [-0.27, -4.11, 39.56], [-6.93, -1.09, 39.21], [-4.99, -8.78, 39.22], [-0.42, -7.27, 38.81], [-2.13, -9.86, 38.74], [-5.05, -2.36, 38.77], [-6.32, -5.14, 38.73], [0.45, -4.46, 38.52], [-2.95, -0.16, 38.41], [-2.96, -3.38, 38.34], [-6.15, -1.64, 38.31], [0.64, -7.97, 38.26], [-4.08, -2.87, 37.91], [-4.46, -6.35, 37.92], [-1.32, -6.74, 37.87], [-5.53, -5.64, 37.7], [-2.88, -9.4, 37.62], [0.11, -4.22, 37.17], [-2.53, -0.45, 37.09], [-6.31, -1.55, 36.93], [-1.46, -1.17, 36.87], [0.91, -8.06, 36.88], [-4.35, -2.79, 36.53], [-1.16, -6.83, 36.49], [-5.95, -8.57, 36.45], [-5.95, -5.34, 36.39], [-2.54, -9.64, 36.28], [-1.34, -10.33, 36.06], [-0.06, -7.55, 36.03], [0.86, -4.68, 36.05], [-5.41, -2.09, 35.99], [-2.0, -3.6, 35.58], [-1.94, -6.27, 35.59], [-3.26, -9.29, 35.23], [-4.33, -6.92, 35.0], [-7.79, -0.3, 34.99], [0.46, -4.51, 34.81], [-5.57, -1.9, 34.69], [-1.58, -1.9, 33.63], [-3.53, -4.51, 33.51], [-3.75, -0.27, 33.36], [-0.28, -6.88, 33.29], [0.73, -9.25, 33.22], [-5.83, -6.3, 32.57], [-5.98, -3.59, 32.77], [-1.41, -2.07, 32.33], [-3.12, -4.65, 32.26], [-4.01, -7.75, 32.15], [-7.44, -0.08, 32.32], [1.46, -9.56, 32.17], [-2.07, -5.5, 31.94], [-1.83, -8.62, 31.77], [-5.0, -6.86, 31.71], [-0.47, -2.94, 31.79], [-2.94, -8.08, 31.32], [-5.44, -1.1, 31.53], [-2.18, -1.35, 31.39], [-6.49, -0.33, 31.33], [-3.75, -4.02, 31.16], [1.29, -9.04, 30.89], [-1.49, -5.57, 30.66], [-4.99, -6.58, 30.34], [-0.4, -6.3, 30.5], [-0.01, -2.77, 30.47], [-3.06, -7.8, 29.94], [-1.93, -1.4, 30.0], [-6.82, -3.27, 30.15], [-4.73, -10.11, 30.07], [-3.36, -4.3, 29.82], [-2.11, -4.88, 29.63], [-0.76, -2.02, 29.6], [-5.82, -9.29, 29.8], [-4.09, -7.07, 29.34], [-0.73, -8.64, 29.14], [-2.74, -0.83, 29.12], [-4.16, -4.04, 28.79], [-5.17, -1.63, 28.87], [-6.65, -5.39, 28.86], [-6.11, -8.75, 28.63], [-4.22, -6.8, 28.06]], "largest_force_eV_per_A": 0.224}, "notes_on_the_results": {"warnings": ["In the slab of BaB₂O₄, the elements' potentials have shifted from the bulk's by amounts that differ by 0.34 eV, and their mean places its edges."]}, "run_times": ["structure search with the learned potential PET-MAD and D3 (216 atoms): 657 s on 16 vCPUs (AMD EPYC).", "r²SCAN+rVV10 potentials and edges of a bulk crystal in our DFT code, 2 runs (5 to 42 atoms): 5 to 18 s each on 16 vCPUs (AMD EPYC).", "HSE06 band edges of a bulk crystal in our DFT code (5 atoms): 28 s on 16 vCPUs (AMD EPYC).", "HSE06 band edges of a bulk crystal in our DFT code (42 atoms): 25 s on 60 vCPUs (AMD EPYC).", "r²SCAN+rVV10 relaxation of a slab in our DFT code, 3 runs (90 to 216 atoms): 67 to 2,996 s each on 16 vCPUs (AMD EPYC, Intel Xeon).", "r²SCAN+rVV10 single point of a slab in our DFT code, 3 runs (90 to 216 atoms): 48 to 621 s each on 16 vCPUs (AMD EPYC, Intel Xeon)."]}